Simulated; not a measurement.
{"material": "Pnma CuSbS₂(001) on P4mm PbTiO₃(100)", "family": "junctions of semiconductors and insulators", "design": {"substrate": "PbTiO3", "film": "CuSbS2", "fit": 1}, "method": "One abrupt interface between two stoichiometric slabs in vacuum, at 0 K, with the film strained to the substrate. Indices are on the axes of each space group's standard setting. Each crystal was relaxed beforehand in r²SCAN+rVV10 in VASP. The learned potential PET-MAD ranked its faces and endings, and with D3 chose the arrangement, and but for magnetic metals and some other magnets set the film's thinning and inner displacements and each slab's far face, which DFT holds as they are. r²SCAN+rVV10 in our DFT code (PAW, 480 eV, dipole correction) relaxed up to 6 Å on each side of the interface, and the same atoms of each slab alone, for up to three pairs of endings. The values are those of the pair with the highest work of separation less the cost of its two cuts, which is the potential's less what the bare slabs gain in DFT. Band edges are those of the unstrained bulk crystals in HSE06, plus any spin–orbit shift from r²SCAN in VASP, lined up by the atoms' potentials in each slab's middle, and followed to the interface along any field there.", "check_against_measurements": {"summary": "The valence offsets were compared with published measurements on 103 pairs, whatever face was measured, and the conduction offsets on 40, many of them derived from measured gaps. They were 0.91 and 0.93 eV off (root mean square). Half of the valence offsets were within 0.38 eV, but 19 missed by over 1 eV, and the worst by 3.9 eV. Sorted afterwards, those with a face that is said to be made neutral by a partly filled plane, or with a warning of a field, did no better than predicting no change, and those with a gap of over 6 eV were about 1.2 eV off. The work and the dipole are unchecked. About a fifth of the library was added after this comparison: most of its magnets, ordered alloys and semimetals, every crystal of over 24 atoms, and those with Pr, Nd or a noble gas.", "properties": {"valence offset": {"bar": "missed, with a mean error in a change of 0.92 eV, against a bar of 0.35 and 1.76 for predicting no change", "least_change_taken_as_resolved": "0.95 eV"}, "conduction offset": {"bar": "missed, with a mean error in a change of 0.70 eV, against a bar of 0.35 and 1.42 for predicting no change", "least_change_taken_as_resolved": "0.95 eV"}}}, "warnings": ["Nothing tests how far the two crystals would react in time, or whether this interface could be grown. Other faces, endings or oxygen contents can give very different values."], "substrate": {"formula": "PbTiO3", "space_group": "P4mm", "lattice_lengths_A": [3.895, 3.895, 4.133], "face": "(100)", "cells_in_the_ending": 1, "outer_planes_before_relaxing": "TiO₂, PbO at 1.9 Å", "on_the_relaxed_bare_face": "each element's outermost atom lies at a depth of 0.0 Å for O, 0.2 Å for Ti and 1.8 Å for Pb", "hse06_gap_eV": 2.86, "r2scan_rvv10_gap_without_spin_orbit_coupling_eV": 2.0, "spin_orbit_coupling_included": true, "bare_ionisation_energy_eV": 6.13, "bare_electron_affinity_eV": 3.27}, "film": {"formula": "CuSbS2", "space_group": "Pnma", "lattice_lengths_A": [6.042, 3.769, 14.415], "face": "(001)", "cells_in_the_ending": 1, "outer_planes_before_relaxing": "CuS, S at 1.2 Å, Sb at 1.7 Å", "on_the_relaxed_bare_face": "each element's outermost atom lies at a depth of 0.0 Å for S, 0.8 Å for Cu and 1.5 Å for Sb", "note": "The lattice lengths are the unstrained crystal's, and the bare levels the strained film's.", "hse06_gap_eV": 1.64, "r2scan_rvv10_gap_without_spin_orbit_coupling_eV": 1.0, "spin_orbit_coupling_included": true, "bare_ionisation_energy_eV": 6.22, "bare_electron_affinity_eV": 4.58}, "fit": "2 cells of CuSbS₂(001) on 3 of PbTiO₃(100), with [010] along [010], in 48.3 Å² and 139 atoms; the film is strained by +3.4% and +2.6% in the plane and −2.8% along its normal", "values": {"valence_offset_eV": 0.38, "conduction_offset_eV": -0.84, "work_of_separation_J_per_m2": 0.55, "shortest_distance_across_A": 1.98, "interface_dipole_eV": 0.46, "alignment": "straddling (type I), with the lower conduction edge in CuSbS₂ and the higher valence edge in CuSbS₂"}, "standard_errors": {}, "definitions": {"valence_offset_eV": "The film's valence edge less the substrate's.", "conduction_offset_eV": "The film's conduction edge less the substrate's.", "work_of_separation_J_per_m2": "The energy to part the interface into two relaxed slabs, with the film still strained.", "shortest_distance_across_A": "The shortest distance between an atom of the substrate and one of the film.", "interface_dipole_eV": "How far joining raises the film's levels against the substrate's, from where a common vacuum level puts them."}, "search": ["the learned potential PET-MAD, with D3's dispersion, relaxed 64 placings of 4 pairs of endings, and has a work of separation of 0.59 J/m² for this one", "PbTiO₃ ends, before relaxing and in one cell of its face, in TiO₂, PbO at 1.9 Å", "CuSbS₂ ends, before relaxing and in one cell of its face, in CuS, S at 1.2 Å, Sb at 1.7 Å"], "other_endings": ["in the same DFT with CuSbS₂ ending in Sb, S at 0.5 Å, CuS at 1.6 Å, which ranks 0.03 J/m² behind: valence offset +0.93 eV, conduction offset −0.29 eV, dipole −0.13 eV and work of separation 0.57 J/m², with a bare ionisation energy of 5.06 eV for CuSbS₂ and Sb–O nearest across (its joined cell's furthest atom, of Pb, moved 0.47 Å)", "in the same DFT with PbTiO₃ ending in PbO, TiO₂ at 1.9 Å, which ranks 0.26 J/m² behind: valence offset −1.10 eV, conduction offset −2.31 eV, dipole −0.01 eV and work of separation 0.29 J/m², with a bare ionisation energy of 5.13 eV for PbTiO₃ and S–Pb nearest across (its joined cell's furthest atom, of S, moved 0.62 Å)"], "bonding": "shortest distance across 1.98 Å (Cu–O, the film's atom first); contacts within 1.17 times their covalent radii and 0.7 Å of both atoms' shortest: Cu–O 2.1 per nm² at 1.98 Å, S–Ti 4.1 per nm² at 2.59–2.90 Å, Cu–Ti 2.1 per nm² at 3.38 Å", "structure": {"cell_A": [[3.895, 0.0, 0.0], [0.0, 12.399, 0.0], [0.0, 0.0, 60.48]], "symbols": "Pb O Ti O O Pb O Ti O O Pb O Ti O O Pb O Ti O O Pb O Ti O O Pb O Ti O O Pb O Ti O O Pb O Ti O O Pb O Ti O O Pb O Ti O O Pb O Ti O O Pb O Ti O O Pb O Ti O O Pb O Ti O O Pb O Ti O O S Cu S Sb Sb S Cu S S Cu S Sb Sb S Cu S S Cu S Sb Sb S Cu S S Cu S Sb Sb S Cu S S Cu S Sb Sb S Cu S S Cu S Sb Sb S Cu S S Cu S Sb Sb S Cu S S Cu S Sb Sb S Cu S", "substrate_atoms": 75, "positions_from_the_learned_potential_A": [[0.01, 12.23, 7.31], [1.95, 2.58, 7.3], [1.95, 2.21, 9.15], [1.94, 0.44, 9.16], [3.89, 2.58, 9.18], [0.01, 12.38, 11.18], [1.94, 2.56, 11.15], [1.95, 2.23, 13.09], [1.95, 0.44, 13.09], [0.0, 2.54, 13.09], [0.0, 0.02, 15.03], [1.95, 2.54, 15.03], [1.95, 2.23, 16.98], [1.95, 0.44, 16.98], [0.0, 2.54, 16.98], [0.0, 0.02, 18.93], [1.95, 2.54, 18.93], [1.96, 2.19, 20.89], [1.95, 0.42, 20.85], [3.89, 2.51, 20.84], [0.01, 0.05, 23.21], [1.94, 2.41, 22.86], [1.98, 2.4, 24.74], [1.95, 0.62, 25.05], [3.89, 2.63, 24.81], [0.01, 3.96, 7.31], [1.95, 6.71, 7.3], [1.95, 6.35, 9.15], [1.94, 4.57, 9.16], [3.89, 6.71, 9.18], [0.01, 4.12, 11.18], [1.94, 6.69, 11.15], [1.95, 6.36, 13.09], [1.95, 4.58, 13.09], [0.0, 6.68, 13.09], [0.0, 4.15, 15.03], [1.95, 6.68, 15.03], [1.95, 6.36, 16.98], [1.95, 4.58, 16.98], [0.0, 6.68, 16.98], [0.0, 4.15, 18.93], [1.95, 6.68, 18.93], [1.95, 6.31, 20.81], [1.95, 4.56, 20.84], [3.89, 6.69, 20.82], [0.03, 4.21, 22.95], [1.94, 6.69, 22.71], [2.0, 6.41, 24.52], [1.94, 4.61, 24.49], [3.88, 6.58, 24.64], [0.01, 8.09, 7.31], [1.95, 10.85, 7.3], [1.95, 10.48, 9.15], [1.94, 8.7, 9.16], [3.89, 10.84, 9.18], [0.01, 8.25, 11.18], [1.94, 10.82, 11.15], [1.95, 10.5, 13.09], [1.95, 8.71, 13.09], [0.0, 10.81, 13.09], [0.0, 8.28, 15.03], [1.95, 10.81, 15.03], [1.95, 10.5, 16.98], [1.95, 8.71, 16.98], [0.0, 10.81, 16.98], [0.0, 8.28, 18.93], [1.95, 10.81, 18.93], [1.96, 10.59, 20.9], [1.94, 8.79, 20.89], [3.89, 10.83, 20.91], [0.02, 8.35, 22.72], [1.94, 10.84, 22.91], [1.95, 10.28, 24.74], [1.94, 8.56, 24.64], [0.0, 10.67, 24.83], [1.94, 6.97, 53.18], [1.94, 9.08, 52.41], [3.89, 10.15, 52.45], [3.89, 6.26, 51.67], [1.94, 9.09, 49.69], [1.94, 5.26, 49.19], [3.89, 6.01, 48.25], [3.89, 8.32, 48.15], [3.88, 5.22, 46.1], [3.89, 9.11, 46.0], [1.94, 8.32, 45.0], [1.93, 5.89, 44.5], [3.88, 9.31, 42.74], [3.89, 6.88, 42.24], [1.94, 6.09, 41.25], [1.94, 9.98, 41.15], [1.94, 6.88, 39.09], [1.94, 9.18, 38.99], [3.88, 9.98, 38.0], [3.89, 6.21, 37.5], [1.94, 8.99, 35.73], [1.94, 5.22, 35.23], [3.89, 6.01, 34.23], [3.89, 8.32, 34.14], [3.88, 5.22, 32.08], [3.89, 9.11, 31.98], [1.94, 8.33, 31.02], [1.93, 5.95, 30.54], [3.89, 9.33, 28.69], [3.89, 7.04, 27.77], [1.94, 5.95, 27.81], [1.94, 10.28, 27.3], [1.94, 0.77, 53.18], [1.94, 2.88, 52.41], [3.89, 3.95, 52.45], [3.89, 0.06, 51.67], [1.94, 2.89, 49.69], [1.94, 11.46, 49.19], [3.89, 12.21, 48.25], [3.89, 2.12, 48.15], [3.88, 11.42, 46.1], [3.89, 2.91, 46.0], [1.94, 2.12, 45.0], [1.93, 12.09, 44.5], [3.88, 3.11, 42.74], [3.89, 0.68, 42.24], [1.94, 12.29, 41.25], [1.94, 3.78, 41.15], [1.94, 0.68, 39.09], [1.94, 2.98, 38.99], [3.88, 3.78, 38.0], [3.89, 0.01, 37.5], [1.94, 2.8, 35.73], [1.94, 11.42, 35.23], [3.89, 12.21, 34.23], [3.89, 2.12, 34.14], [3.88, 11.42, 32.08], [3.89, 2.91, 31.98], [1.94, 2.12, 31.06], [1.93, 12.13, 30.48], [3.89, 3.08, 28.81], [3.89, 0.74, 28.15], [1.95, 0.2, 27.02], [1.94, 3.74, 27.25]], "relaxed_positions_A": [[0.01, 12.23, 7.31], [1.95, 2.58, 7.3], [1.95, 2.21, 9.15], [1.94, 0.44, 9.16], [3.89, 2.58, 9.18], [0.01, 12.38, 11.18], [1.94, 2.56, 11.15], [1.95, 2.23, 13.09], [1.95, 0.44, 13.09], [0.0, 2.54, 13.09], [0.0, 0.02, 15.03], [1.95, 2.54, 15.03], [1.95, 2.23, 16.98], [1.95, 0.44, 16.98], [0.0, 2.54, 16.98], [0.0, 0.02, 18.93], [1.95, 2.54, 18.93], [1.95, 2.19, 20.87], [1.95, 0.42, 20.86], [3.89, 2.51, 20.86], [0.01, 0.05, 23.13], [1.94, 2.4, 22.87], [1.97, 2.39, 24.73], [1.94, 0.61, 25.08], [3.89, 2.63, 24.83], [0.01, 3.96, 7.31], [1.95, 6.71, 7.3], [1.95, 6.35, 9.15], [1.94, 4.57, 9.16], [3.89, 6.71, 9.18], [0.01, 4.12, 11.18], [1.94, 6.69, 11.15], [1.95, 6.36, 13.09], [1.95, 4.58, 13.09], [0.0, 6.68, 13.09], [0.0, 4.15, 15.03], [1.95, 6.68, 15.03], [1.95, 6.36, 16.98], [1.95, 4.58, 16.98], [0.0, 6.68, 16.98], [0.0, 4.15, 18.93], [1.95, 6.68, 18.93], [1.95, 6.31, 20.81], [1.95, 4.56, 20.86], [3.9, 6.68, 20.83], [0.02, 4.21, 22.95], [1.94, 6.69, 22.72], [1.99, 6.42, 24.53], [1.94, 4.62, 24.52], [3.88, 6.59, 24.66], [0.01, 8.09, 7.31], [1.95, 10.85, 7.3], [1.95, 10.48, 9.15], [1.94, 8.7, 9.16], [3.89, 10.84, 9.18], [0.01, 8.25, 11.18], [1.94, 10.82, 11.15], [1.95, 10.5, 13.09], [1.95, 8.71, 13.09], [0.0, 10.81, 13.09], [0.0, 8.28, 15.03], [1.95, 10.81, 15.03], [1.95, 10.5, 16.98], [1.95, 8.71, 16.98], [0.0, 10.81, 16.98], [0.0, 8.28, 18.93], [1.95, 10.81, 18.93], [1.95, 10.58, 20.87], [1.95, 8.79, 20.9], [3.89, 10.83, 20.92], [0.01, 8.35, 22.73], [1.94, 10.85, 22.91], [1.95, 10.31, 24.72], [1.94, 8.58, 24.64], [-0.0, 10.69, 24.84], [1.94, 7.08, 53.25], [1.94, 9.19, 52.48], [3.89, 10.25, 52.52], [3.89, 6.37, 51.74], [1.94, 9.2, 49.76], [1.94, 5.37, 49.26], [3.89, 6.12, 48.32], [3.89, 8.43, 48.22], [3.88, 5.33, 46.16], [3.89, 9.22, 46.07], [1.94, 8.43, 45.07], [1.93, 6.0, 44.57], [3.88, 9.42, 42.81], [3.89, 6.99, 42.31], [1.94, 6.2, 41.32], [1.94, 10.09, 41.21], [1.94, 6.99, 39.16], [1.94, 9.29, 39.06], [3.88, 10.09, 38.07], [3.89, 6.32, 37.57], [1.94, 9.1, 35.8], [1.94, 5.33, 35.3], [3.89, 6.12, 34.3], [3.89, 8.43, 34.21], [3.88, 5.33, 32.15], [3.89, 9.22, 32.05], [1.94, 8.43, 31.08], [1.94, 6.06, 30.59], [3.89, 9.38, 28.71], [3.88, 7.08, 27.83], [1.94, 5.98, 27.87], [1.94, 10.32, 27.31], [1.94, 0.88, 53.25], [1.94, 2.99, 52.48], [3.89, 4.06, 52.52], [3.89, 0.17, 51.74], [1.94, 3.0, 49.76], [1.94, 11.57, 49.26], [3.89, 12.32, 48.32], [3.89, 2.23, 48.22], [3.88, 11.53, 46.16], [3.89, 3.02, 46.07], [1.94, 2.23, 45.07], [1.93, 12.2, 44.57], [3.88, 3.22, 42.81], [3.89, 0.79, 42.31], [1.94, 12.4, 41.32], [1.94, 3.89, 41.21], [1.94, 0.79, 39.16], [1.94, 3.09, 39.06], [3.88, 3.89, 38.07], [3.89, 0.12, 37.57], [1.94, 2.9, 35.8], [1.94, 11.53, 35.3], [3.89, 12.32, 34.3], [3.89, 2.23, 34.21], [3.88, 11.53, 32.15], [3.89, 3.02, 32.05], [1.94, 2.22, 31.12], [1.94, 12.24, 30.53], [3.89, 3.13, 28.83], [3.89, 0.78, 28.2], [1.94, 0.22, 27.01], [1.94, 3.78, 27.27]], "largest_force_eV_per_A": 0.06}, "run_times": ["structure search with the learned potential PET-MAD and D3 (139 atoms): 383 s on 16 vCPUs (AMD EPYC).", "r²SCAN+rVV10 potentials and edges of a bulk crystal in our DFT code, 2 runs (5 to 16 atoms): 4 to 7 s each on 16 vCPUs (AMD EPYC).", "HSE06 band edges of a bulk crystal in our DFT code, 2 runs (5 to 16 atoms): 10 to 11 s each on 16 vCPUs (AMD EPYC).", "r²SCAN+rVV10 relaxation of a slab in our DFT code, 7 runs (64 to 139 atoms): 74 to 1,404 s each on 16 vCPUs (AMD EPYC, Intel Xeon).", "r²SCAN+rVV10 single point of a slab in our DFT code, 7 runs (64 to 139 atoms): 23 to 501 s each on 16 vCPUs (AMD EPYC, Intel Xeon)."]}